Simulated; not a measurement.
{"property": "nucleation of a metal on a surface: a small cluster, flat against heaped", "metal": "Ti", "atoms": 3, "substrate": "Pt(111)", "series": ["Ti clusters on Pt(111), by the number of atoms", "Clusters of 3 atoms on Pt(111), by the metal", "Clusters of 3 Ti atoms, by the substrate"], "slab": "The slab was cut from the bulk crystal, and its lowest 32 atoms are held. Its cell has 64 atoms.", "method": "Plane-wave PAW DFT, with a dipole correction, a 3×3 k-mesh and 0.15 eV of Gaussian smearing, from which the energies are extrapolated to none. r²SCAN+rVV10 (cutoff 570 eV) chose the structures. RPBE (420 eV) and PBEsol (420 eV) relaxed those again wherever they give a value, with no wider search. Each of these has its own lattice constant. In the DFT code each final energy had a search for lower electronic states with collinear spins, which doesn't try every magnetic order. There is no spin–orbit, zero-point or thermal term, and no vibrations were calculated. The free atom is in each method's lowest state, which needn't be the real atom's.", "search": "The learned potentials PET-MAD-S v1.6.0 and PET-OMat-S v1.0.0 (with D3) relaxed 200 random, grown and altered starts, and any that split or came within 4.3 Å of its periodic image was dropped. r²SCAN+rVV10 at 450 eV on a 2×2 k-mesh shifted off Γ began to relax 5 of their low structures, and went on with 3, of which 3 had the full settings. A potential also chose some of the relaxations' steps, but every structure here ends on DFT's own forces (at most 0.06 eV/Å, or 0.08 in the other relaxed methods).", "definitions": "A cluster is heaped if an atom sits on top of others, or stands over 1.2 Å above one and clearly further from the slab, so an upright one counts. Any other is called flat, and can be tilted, puckered or even three-dimensional. Either may be a saddle. One under which a bond of the slab has parted counts apart, as reacted. Reactions, alloying and defects weren't searched for. But for their difference, the energies are of the lower of flat and heaped, and a positive binding is a gain.", "known_errors": "This method missed our own marks against measurements. In r²SCAN+rVV10, dimers' binding on metals had a median error of 47% (0.09 eV; always guessing the measured median gives 34%), too strong in 6 of 14, with the right sign in 10 of 11 changes over 0.1 eV. Lone atoms' binding, nearly all on metals, had a median error of 26% (0.53 eV; always guessing the measured median gives 15%), too strong in 21 of 26, with the right sign in 48 of 62 changes over 0.1 eV. Whether the flat cluster of six is the lower gave the observed wetting in 50 of 59 pairs, and wrongly said 'wets' in 9 and 'does not wet' in 0, while guessing that metals alone are wetted gets 50. No nitride, silica or passivated face was among these. A search of twice the effort from another seed, on 25 random pairs of this sort, ended over 0.1 eV lower for 8 of 129 structures and as much higher for 1 (by at most 1.2 eV, or 11% of that one's binding against free atoms). It found 6 forms that the first hadn't, and missed 3. With a denser mesh (and a metal one layer thicker) or a wider sheet, the binding per atom of 12 clusters of four against free atoms moved by at most 0.09 eV (2%). Heaped less flat moved by at most 0.11 eV (10% of its mean size), but for one case whose new search missed the lowest heap, by 2.0 eV.", "doubts": ["Some of these results are doubtful; see the notes after them."], "energies_eV": {"binding per atom, against lone adatoms": {"r²SCAN+rVV10": -0.64, "RPBE": -0.61, "PBEsol": -0.63}, "binding of the last atom, against a lone adatom": {"r²SCAN+rVV10": -2.77, "PBEsol": -2.64}, "energy per atom over the bulk metal": {"r²SCAN+rVV10": -1.14, "RPBE": -0.9, "PBEsol": -0.91}, "binding per atom, against free atoms": {"r²SCAN+rVV10": 6.01, "RPBE": 5.71, "PBEsol": 6.73}}, "agreement_on_the_sign": {"binding per atom, against lone adatoms": "all 3 methods agree"}, "forms_not_found": {"heaped": "The potentials' search gave no heaped structure, so DFT tried none."}, "reacted_over_the_lowest_intact_in_r²SCAN+rVV10_eV": -2.62, "structures_in_r²SCAN+rVV10": {"surface_cell_ang": [[11.1, 0.0], [5.55, 9.62]], "flat": {"shape": "planar", "raised_atoms": 0, "distances_between_neighbours_ang": [3.4, 3.4, 3.41], "each_atom's_nearest_in_the_slab_ang": ["Pt 2.27, Pt 2.40, Pt 2.40", "Pt 2.27, Pt 2.40, Pt 2.40", "Pt 2.27, Pt 2.40, Pt 2.40"], "heights_over_the_clean_slab's_highest_atom_but_H_ang": [1.81, 1.81, 1.81], "largest_move_of_a_slab_atom_but_H_ang": 0.28, "bader_charge_e": 3.89, "atoms'_Hirshfeld_moments_muB": [0.2, 0.2, 0.2], "moment_of_the_cell_muB": -2.1, "work_function_eV": 3.49, "binding_within_the_cluster_lifted_off_and_frozen_eV": 2.2, "binding_of_that_frozen_cluster_to_the_slab_eV": 15.83, "distance_to_its_periodic_image_ang": 7.7, "atoms_from_its_middle_ang": ["Ti -1.70 -0.98 0.00", "Ti 1.70 -0.98 0.00", "Ti 0.00 1.97 0.00"], "nearest_slab_atoms_ang": ["Pt -2.93 -1.69 -1.77", "Pt 2.93 -1.69 -1.77", "Pt 0.00 3.38 -1.77", "Pt -1.46 0.84 -1.54", "Pt 0.00 -1.69 -1.54", "Pt 1.46 0.84 -1.54"]}, "reacted": {"shape": "planar", "distances_between_neighbours_ang": [3.27, 3.42, 3.46], "each_atom's_nearest_in_the_slab_ang": ["Pt 2.66, Pt 2.67, Pt 2.71, Pt 2.74, Pt 2.74, Pt 2.74", "Pt 2.28, Pt 2.46, Pt 2.49, Pt 2.52", "Pt 2.28, Pt 2.44, Pt 2.48, Pt 2.53"], "heights_over_the_clean_slab's_highest_atom_but_H_ang": [0.05, 1.79, 1.77], "slab_bonds_parted": {"Pt–Pt": 6}, "largest_move_of_a_slab_atom_but_H_ang": 2.71, "bader_charge_e": 4.75, "atoms'_Hirshfeld_moments_muB": [0.0, 0.0, 0.0], "moment_of_the_cell_muB": 0.0, "work_function_eV": 4.25, "distance_to_its_periodic_image_ang": 8.4, "atoms_from_its_middle_ang": ["Ti -0.82 -1.44 -1.15", "Ti -1.01 1.54 0.59", "Ti 1.82 -0.10 0.57"], "nearest_slab_atoms_ang": ["Pt -2.35 0.94 -1.16", "Pt 1.99 -1.56 -1.18", "Pt 0.63 1.11 -1.19", "Pt -0.43 -0.74 1.39", "Pt -0.79 3.46 -1.02", "Pt 3.40 1.04 -1.05", "Pt -2.17 -3.74 -1.17", "Pt 0.53 -3.79 -1.18", "Pt -0.82 0.18 -3.37", "Pt 0.54 -2.17 -3.42", "Pt -2.17 -2.18 -3.42", "Pt -3.58 -1.41 -1.19"]}}, "lone_adatom": {"binding_against_the_free_atom_eV": {"r²SCAN+rVV10": 6.65, "RPBE": 6.32, "PBEsol": 7.36}, "in_r²SCAN+rVV10": {"each_atom's_nearest_in_the_slab_ang": ["Pt 2.33, Pt 2.33, Pt 2.33"], "heights_over_the_clean_slab's_highest_atom_but_H_ang": [1.64], "largest_move_of_a_slab_atom_but_H_ang": 0.16, "bader_charge_e": 1.46, "atoms'_Hirshfeld_moments_muB": [0.0], "moment_of_the_cell_muB": 0.0, "work_function_eV": 4.6}}, "free_atom's_unpaired_electrons": {"r²SCAN+rVV10": 4.0, "RPBE": 3.7, "PBEsol": 4.0}, "bulk_metal_cohesive_energy_eV": {"r²SCAN+rVV10": 4.88, "RPBE": 4.81, "PBEsol": 5.82}, "clean_slab_in_r²SCAN+rVV10": {"work_function_eV": 5.83}, "other_runs": "Those of the lone adatom, the clean slab and the other references are in this pair's record of two atoms, and each smaller cluster's in its own.", "notes_on_the_results": {"doubts": ["No structure on an intact surface was found with 2 Ti, so the energies use the reacted one, and include its reaction.", "With 3 Ti a reacted structure lies lower in r²SCAN+rVV10, so the intact ones that the energies use are only metastable.", "The program questioned the state or energy of the lone adatom in r²SCAN+rVV10 (unconfirmed_nonmagnetic_state), the reacted cluster of 2 in r²SCAN+rVV10 (unconfirmed_nonmagnetic_state) and the clean slab in r²SCAN+rVV10 (unconfirmed_nonmagnetic_state)."]}, "run_times": ["search for a cluster's structures on the learned potential PET-MAD-S v1.6.0 (67 atoms): 818 s on 8 vCPUs (AMD EPYC).", "search for a cluster's structures on the learned potential PET-OMat-S v1.0.0 (67 atoms): 260 s on 8 vCPUs (AMD EPYC).", "r²SCAN+rVV10 points of a first look at a cluster (first steps chosen on PET-MAD-S v1.6.0, corrected to them), in the DFT code, 3 runs (67 atoms): 215 to 983 s each on 8 vCPUs (AMD EPYC, AMD EPYC 9755, Intel Xeon).", "r²SCAN+rVV10 points of a first look at a cluster (first steps chosen on PET-OMat-S v1.0.0, corrected to them), in the DFT code, 2 runs (67 atoms): 351 to 910 s each on 8 vCPUs (AMD EPYC 9755, Intel Xeon).", "r²SCAN+rVV10 points that relax a cluster, with the search for lower states (first steps chosen on PET-OMat-S v1.0.0, corrected to them), in the DFT code, 2 runs (67 atoms): 4,339 to 6,502 s each on 16 vCPUs (Intel Xeon).", "r²SCAN+rVV10 points that relax a cluster, with the search for lower states (first steps chosen on PET-MAD-S v1.6.0, corrected to them), in the DFT code (67 atoms): 6,330 s on 16 vCPUs (Intel Xeon).", "RPBE points that relax a cluster, with the search for lower states (first steps chosen on PET-OMat-S v1.0.0, corrected to them), in the DFT code (67 atoms): 945 s on 16 vCPUs (AMD EPYC 9755).", "PBEsol points that relax a cluster, with the search for lower states (first steps chosen on PET-OMat-S v1.0.0, corrected to them), in the DFT code (67 atoms): 444 s on 16 vCPUs (Intel Xeon 6975P-C).", "r²SCAN+rVV10 single points of a cluster lifted off its slab, with the search for lower states, in the DFT code (3 atoms): 398 s on 8 vCPUs (AMD EPYC 9755)."]}